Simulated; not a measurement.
{"property": "local vibrational modes of a defect", "host": "orthorhombic Si₂N₂O", "formula": "Si2N2O", "defect": "Al on a site of Si paired with a vacancy of O", "symbol": "Al_Si–v_O", "charge": "+1", "space_group_of_the_host": "Cmc2_1", "series": ["Local modes of Al on a site of Si paired with another defect, in orthorhombic Si₂N₂O", "Local modes of Al_Si–v_O in orthorhombic Si₂N₂O, by charge", "Local modes of Al_Si–v_O(+1) across hosts"], "method": "Every value is calculated by DFT, and not measured, in the plane-wave PAW program VASP 6.6.1, and is in the meta-GGA r²SCAN unless it's under another method's name. The cell has 80 sites, on the lattice of r²SCAN in our DFT code, with one mean-value k-point, a cutoff of 500 eV and the PAW files Al, N_GW_new, O_GW_new and Si. Its charge has a uniform background, and its forces no correction for that. Each run began with a rough one in PBEsol, from neutral atoms, whose mismatch in charge can set off a BRMIX warning there. The form and spin that it starts from were the lowest at this charge in HSE06, in a search of many sites, shapes and spins in our DFT code, on an earlier build, in which this charge is stable for some Fermi levels. That leaves out states whose carrier spreads into the host's bands. Such a search misses a lower form in about 4% of cases. r²SCAN relaxed that start, and moved the light atom (Al#1) by ±0.02 Å along three axes. The other force constants began as the perfect supercell's in r²SCAN, with guessed springs for new bonds. Those that a local mode needs were then calculated, by further moves along it, until at least 95% of it lay along calculated moves. That analysis is by our own code. To compare methods, the screened hybrid HSE06 and the GGAs PBEsol and RPBE were each set to relax the defect in that cell, and to move one light atom there along its stiffest axis. As a check, r²SCAN did the same in a larger cell, of 160 sites. All keep that one lattice. Each method's own would change its values. There is no dispersion term, spin–orbit coupling, temperature or zero-point expansion of the lattice.", "lab_check": "For modes of heavier atoms, r²SCAN passed a check against 45 measured lines in semiconductors, with none in an oxide. It found no mode for one. Its harmonic values of the rest were 2.0% off on average and 9% at worst, and its changes between defects in one host were 8% off, with the right sign in 269 of the 270 that were over 3%. HSE06 was about 2% off, and PBEsol and RPBE 3 to 4% too low. Over both H and heavier atoms, 45 isotope shifts were 4.6% off. Most of the measured lines were read in abstracts, reviews and tables, and no mode in a gap of the host's bands was among them.", "known_error": "In 95 defects in oxides, nitrides and other crystals with wide gaps, a cell of about twice this size changed local modes by 0.5% on average and 2.6% at most, but for one that relaxed otherwise. A 2×2×2 k-mesh changed those of about 120 defects by 0.2% on average and 3% at most. Harder PAW files at 950 eV changed 115 defects' modes by 0.5% on average and 7% at most. Moving every atom changed three defects' by at most 0.2%. A mode near a band's edge can count as local in one cell and not in another, and one can be missed if it's weakly localised, above all in a gap, or if it lies mostly on a displaced neighbour. Under 1,000 cm⁻¹ HSE06's values, which come from its forces, are now and then rough. ", "definitions": "A local mode here lies outside the perfect crystal's phonon bands (over 1% above their top, or in a gap and 2.5% clear of them), and has at least 30% of its kinetic energy on the light atoms and their neighbours. The defect's other atoms may have modes of their own, which are given apart, and only where they were calculated and lie over 2% above the bands. The point group is that of the atoms within about 3 Å of the defect, to 0.05 Å. Modes that it makes degenerate are given as one, at their mean, since the cell's shape and its k-points can split them, and can lower the point group too. Wavenumbers are harmonic unless they're called anharmonic, and are for each element's commonest isotope. Whether a mode shows in infrared absorption or Raman scattering isn't calculated. A light atom's force constants and own wavenumbers are with every other atom held, along its three principal axes, and aren't lines of a spectrum. Its quartiles are those of the wavenumbers among which its kinetic energy along that axis is shared once all atoms move. Inside the host's bands these are rough, since they rest mostly on the perfect crystal's force constants, and are no sharp lines. A small v is a vacancy.", "structure_in_r²SCAN": {"shape": "One Al lies 0.44 Å from a 4-fold site of Si, with 3 N at 1.75 to 1.76 Å. A 2-fold site of O is empty, 2.06 Å from the Al.", "point_group": "C1", "atoms_Å": {"Al#1": "0.000 0.000 0.000", "N#2": "-0.559 1.411 0.865", "N#3": "0.082 -0.053 -1.755", "N#4": "0.087 -1.554 0.825"}, "largest_force_left_eV/Å": 0.008}, "electrons_in_r²SCAN": {"net_spin_μB": 0, "least_gap_within_one_spin_at_the_k_point_eV": 3.84, "energies_of_other_net_spins_above_it_unrelaxed_eV": {"2 μB": 3.9}}, "top_of_the_host's_phonon_bands_in_r²SCAN": "1209 cm⁻¹, from the force constants of a perfect cell of 160 sites. Those lack the long-range field of the longest longitudinal optical waves, which may lie higher, or in a gap. Without that field a gap among the optical bands can also close, and a mode in it then isn't listed.", "local_modes": "In r²SCAN none was found about Al#1, whose motion is shared among the host's own modes, or only weakly localised.", "light_atoms_in_r²SCAN": [{"atom": "Al#1", "neighbours_Å": {"N#2": 1.747, "N#3": 1.758, "N#4": 1.761}, "principal_axes": [{"axis": "-0.22 0.71 0.67", "force_constant_eV/Å²": 42.1, "own_wavenumber_cm⁻¹": 651, "quartiles_cm⁻¹": [330, 480, 750]}, {"axis": "-0.07 0.67 -0.74", "force_constant_eV/Å²": 38.3, "own_wavenumber_cm⁻¹": 621, "quartiles_cm⁻¹": [330, 450, 730]}, {"axis": "0.97 0.21 0.09", "force_constant_eV/Å²": 4.46, "own_wavenumber_cm⁻¹": 212, "quartiles_cm⁻¹": [140, 180, 220]}]}], "own_wavenumber_of_Al#1_along_its_stiffest_axis": {"by_method_cm⁻¹": {"r²SCAN": 651, "HSE06": 653, "PBEsol": 634, "RPBE": 631, "r²SCAN in the larger cell": 654}, "methods'_range_as_%_of_their_mean": 3.4}, "bonds_by_method_Å": {"mean from Al#1 to N#2, N#3 and N#4": {"r²SCAN": 1.755, "HSE06": 1.753, "PBEsol": 1.762, "RPBE": 1.766, "r²SCAN in the larger cell": 1.754}}, "host_crystal": {"primitive_cell_Å": ["0.0000 0.0000 4.8559", "4.4423 2.7505 0.0000", "-4.4423 2.7505 0.0000"], "supercell_matrices": {"80 sites": [[0, 2, 0], [1, -1, -2], [-2, 1, 0]]}}, "run_times": ["r²SCAN relaxation, force constants and local modes, in VASP, in the small cell (79 atoms): 718 s on 16 vCPUs (Intel Xeon).", "HSE06 relaxation and displacements, in VASP, in the small cell (79 atoms): 595 s on 32 vCPUs (AMD EPYC).", "PBEsol relaxation and displacements, in VASP, in the small cell (79 atoms): 183 s on 16 vCPUs (Intel Xeon).", "RPBE relaxation and displacements, in VASP, in the small cell (79 atoms): 286 s on 16 vCPUs (AMD EPYC).", "r²SCAN relaxation and displacements, in VASP, in the main cell (159 atoms): 4,331 s on 16 vCPUs (AMD EPYC).", "r²SCAN single point at another spin, in VASP, in the small cell (79 atoms): 107 s on 16 vCPUs (Intel Xeon)."]}